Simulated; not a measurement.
{"formula": "Cs2Li2HfPo4", "space_group": "C222", "property": "band gap", "method": {"name": "HSE06, without phonons or spin–orbit coupling, but for the values that name the coupling", "program": "dft", "known_error": "We have no test against measurement on compounds of Po or At, and in our tests on 56 of Tl, Pb or Bi, HSE06 without spin–orbit coupling missed the measured gap by 0.5 eV on average, and was usually too wide."}, "notes": ["The change that spin–orbit coupling makes to the gap is from HSE06 made self-consistent with it.", "In our tests on 16 gaps under 4 eV, HSE06 with the coupling was 0.2 eV narrower than measured on average, and it can be 1 eV narrower in an ionic crystal.", "Coordinates of k are in the reciprocal axes of the conventional cell.", "The remaining notes are on the crystal's structure and ground state.", "Nearly all the compounds of Po from which the hull is built are copies of like elements' compounds, so a missing competing phase is likelier than usual."], "values": {"band_gap_eV": 2.14, "gap_type": "indirect", "valence_top_at": "zone-boundary point k = (0, 0, 0.5)", "conduction_bottom_at": "zone-boundary point k = (0, 1, 0)", "least_direct_gap_eV": 2.32, "least_direct_gap_at": "zone-boundary point k = (0, 0, 0.5)", "band_gap_with_spin_orbit_eV": 1.91, "least_direct_gap_with_spin_orbit_eV": 2.11}, "structure": {"cell": {"a": 6.831, "b": 15.133, "c": 6.82}, "sites": [["Cs", "4k", 0.25, 0.25, 0.2599], ["Li", "2a", 0, 0, 0], ["Li", "2c", 0.5, 0, 0.5], ["Hf", "2b", 0, 0.5, 0], ["Po", "8l", 0.241, 0.3962, 0.7604]], "relaxed_in": "r²SCAN+rVV10", "starting_structure": "a guess, made by putting other elements into another crystal's structure, with its cell estimated from like compounds, by learned potentials and a fit to DFT's volumes"}, "ground_state": {"method": "r²SCAN+rVV10", "program": "dft", "energy_above_hull_meV_per_atom": 0, "band_gap_eV": 1.82, "band_gap_with_spin_orbit_eV": 1.6, "magnetic_order": "none"}, "run_times": {"this_property": ["HSE06 single point with band energies, 2 runs (9 atoms): 29 s (3×3×3 k-mesh, bands at 4 k-points) and 36 s (36 k-points, bands at 5 k-points) on 16 vCPUs (Intel Xeon).", "HSE06+SOC single point with band energies (9 atoms, 3×3×3 k-mesh, bands at 4 k-points): 7.6 min on 32 vCPUs (Intel Xeon).", "Together these used 4.3 vCPU-hours."]}}